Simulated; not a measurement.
{"formula": "VMo4", "space_group": "R-3m", "property": "Bader charges", "method": {"name": "r²SCAN, with Bader's analysis of the density", "program": "our DFT code", "known_error": "In our tests on over 100 crystals, our DFT code's and VASP's mean charges of an element differed by 0.01 e in the median, and by about 0.3 e at most, in perchlorates, where our DFT code's match a calculation with all the electrons."}, "notes": ["Sites are numbered by element in the order of the structure's list, and are given only where an element's atoms differ by 0.05 e or more.", "A Bader charge is not an oxidation state: in a salt it's usually smaller, and in an alloy it also counts how the atoms share the space.", "Our own script averages the atoms' charges, and gives any maximum of the density on a bond between two like atoms of a non-metal or metalloid to those atoms.", "Electrons between the atoms, as in an electride, count as an atom's unless the density has a maximum there."], "values": {"mean_charges_e": {"V": 0.75, "Mo": -0.19}, "charges_of_unlike_sites_e": {"Mo1": -0.15, "Mo2": -0.22}, "mean_basin_volumes_Å3": {"V": 10.7, "Mo": 16.2}}, "structure": {"cell": {"a": 4.405, "c": 13.505}, "sites": [["V", "3a", 0, 0, 0], ["Mo", "6c", 0, 0, 0.2008], ["Mo", "6c", 0, 0, 0.3994]], "relaxed_in": "r²SCAN", "starting_structure": "a guess, made by putting other elements into another crystal's structure, and relaxing or resizing it with learned potentials"}, "ground_state": {"method": "r²SCAN", "program": "our DFT code", "energy_above_hull_meV_per_atom": 1, "magnetic_order": "none"}, "run_times": {"this_property": ["Our DFT code, r²SCAN single point with Bader charges (5 atoms, 11×11×11 k-mesh): 20 s on 4 vCPUs (AMD EPYC)."]}}